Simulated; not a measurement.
{"series": "Adsorption of water and the alcohols, ROH, on Si₀.₅Ge₀.₅(100)-(2×1), with one H on each dimer atom", "what_changes": "the group R", "about": "These values are gathered from the members' own records, and the series may have further members that aren't given here. A pair of members is compared in the methods that have both. The methods disagree on it if two put it in opposite orders, each by more than any stated margin, and it's otherwise too close to tell if one is within that margin. Signs are counted likewise. A percentage is null where the mean size is within the margin. Agreement between methods doesn't show that they're right.", "quantities": [{"quantity": "adsorption energy, in eV", "methods_and_checks": ["Plane-wave PAW DFT, with one adsorbate in a periodic slab's cell. A learned potential proposed the poses, r²SCAN+rVV10 relaxed the best, and the other functionals took its lowest structure, which they relaxed again on metals and left as it was elsewhere, so another form may be lower in them. Each value is for the lowest structure found in which the adsorbate stays whole, counted from the clean slab and the free adsorbate, and is negative for binding. A member that reacted in every start, or in effect in its lowest structure, is missing. Reactions weren't searched for and no barrier was calculated, so a member with no remark on a lower product may be only metastable too. Members can also differ in their cell, as each one's coverage shows, and unlike surfaces in their slab's thickness and in how fully they're ended."], "members": [{"member": "H2O", "note": "0.8 per nm²; no bond to the surface; its class is unchecked against measurements", "r²SCAN+rVV10": -0.26, "rev-vdW-DF2": -0.22, "RPBE-D3": -0.2, "HSE06-D3": -0.24, "ωB97M-V": -0.27}, {"member": "MeOH", "note": "0.8 per nm²; no bond to the surface; its class is unchecked against measurements", "r²SCAN+rVV10": -0.31, "rev-vdW-DF2": -0.27, "RPBE-D3": -0.23, "HSE06-D3": -0.3, "ωB97M-V": -0.35}, {"member": "EtOH", "note": "0.8 per nm²; no bond to the surface; its class is unchecked against measurements", "r²SCAN+rVV10": -0.35, "rev-vdW-DF2": -0.31, "RPBE-D3": -0.29, "HSE06-D3": -0.35, "ωB97M-V": -0.41}, {"member": "iPrOH", "note": "0.8 per nm²; no bond to the surface; its class is unchecked against measurements", "r²SCAN+rVV10": -0.37, "rev-vdW-DF2": -0.33, "RPBE-D3": -0.3, "HSE06-D3": -0.39, "ωB97M-V": -0.44}, {"member": "BuOH", "note": "0.8 per nm²; no bond to the surface; its class is unchecked against measurements", "r²SCAN+rVV10": -0.43, "rev-vdW-DF2": -0.39, "RPBE-D3": -0.38, "HSE06-D3": -0.47, "ωB97M-V": -0.51}, {"member": "tBuOH", "note": "0.8 per nm²; no bond to the surface; the search also met a lower product of a reaction, at -0.93 eV in r²SCAN+rVV10; its class is unchecked against measurements", "r²SCAN+rVV10": -0.35, "rev-vdW-DF2": -0.33, "RPBE-D3": -0.31, "HSE06-D3": -0.4, "ωB97M-V": -0.41}, {"member": "phenol", "note": "0.8 per nm²; no bond to the surface; its class is unchecked against measurements", "r²SCAN+rVV10": -0.36, "rev-vdW-DF2": -0.36, "RPBE-D3": -0.37, "HSE06-D3": -0.47, "ωB97M-V": -0.43}], "agreement": {"margin": 0.05, "all methods": {"on_each_member's_sign": {"agree": 7, "disagree": 0}, "on_each_pair's_order": {"agree": 10, "disagree": 0, "too_close_to_tell": 11}}, "rev-vdW-DF2 against r²SCAN+rVV10": {"on_each_member's_sign": {"agree": 7, "disagree": 0}, "on_each_pair's_order": {"agree": 10, "disagree": 0, "too_close_to_tell": 11}, "mean_difference": 0.0314, "mean_absolute_difference_as_percent_of_the_mean_size": 9.1, "mean_absolute_difference_in_changes_between_members_as_percent_of_their_mean_size": 25.0}, "RPBE-D3 against r²SCAN+rVV10": {"on_each_member's_sign": {"agree": 7, "disagree": 0}, "on_each_pair's_order": {"agree": 10, "disagree": 0, "too_close_to_tell": 11}, "mean_difference": 0.05, "mean_absolute_difference_as_percent_of_the_mean_size": 15.2, "mean_absolute_difference_in_changes_between_members_as_percent_of_their_mean_size": 53.1}, "HSE06-D3 against r²SCAN+rVV10": {"on_each_member's_sign": {"agree": 7, "disagree": 0}, "on_each_pair's_order": {"agree": 10, "disagree": 0, "too_close_to_tell": 11}, "mean_difference": -0.0271, "mean_absolute_difference_as_percent_of_the_mean_size": 10.3, "mean_absolute_difference_in_changes_between_members_as_percent_of_their_mean_size": 85.9}, "ωB97M-V against r²SCAN+rVV10": {"on_each_member's_sign": {"agree": 7, "disagree": 0}, "on_each_pair's_order": {"agree": 11, "disagree": 0, "too_close_to_tell": 10}, "mean_difference": -0.0557, "mean_absolute_difference_as_percent_of_the_mean_size": 16.0, "mean_absolute_difference_in_changes_between_members_as_percent_of_their_mean_size": 43.8}}}]}